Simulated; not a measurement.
{"material": "Pm-3m ZrRu(110) on Fm-3m CsF(100)", "family": "metals on semiconductors and insulators", "design": {"substrate": "CsF", "film": "ZrRu", "fit": 1}, "method": "One abrupt interface between two stoichiometric slabs in vacuum, at 0 K, with the film strained to the substrate. Indices are on the axes of each space group's standard setting. Each crystal was relaxed beforehand in r²SCAN+rVV10 in VASP. The learned potential PET-MAD ranked its faces and endings, and with D3 chose the arrangement, and but for magnetic metals and some other magnets set the film's thinning and inner displacements and each slab's far face, which DFT holds as they are. r²SCAN+rVV10 in our DFT code (PAW, 480 eV, dipole correction) relaxed up to 6 Å on each side of the interface, and the same atoms of each slab alone, for up to three pairs of endings. The values are those of the pair with the highest work of separation less the cost of its two cuts, which is the potential's less what the bare slabs gain in DFT. Band edges are those of the unstrained bulk crystals in HSE06, plus any spin–orbit shift from r²SCAN in VASP, lined up by the atoms' potentials in each slab's middle, and followed to the interface along any field there.", "check_against_measurements": {"summary": "The barriers were compared with published measurements on 249 pairs, whatever face was measured and with a pair's two barriers related by its measured gap, and were 0.45 eV off for electrons and 0.53 for holes (root mean square), with the largest misses on wide gaps. Their differences between two substrates under one metal beat predicting none, though for electrons only narrowly without the gaps of over 5 eV, but those between two metals on one substrate didn't: they were 0.44 eV off against 0.38, though 70% of those measured at 0.2 eV or more had the right sign. The works were compared with those of 62 pairs, mostly from liquid drops on ceramics or glass and then raised by 28% (the median by which the solid metals' calculated surface energies exceed their liquids' measured surface tensions), and were 0.76 J/m² too high on average, most of all on nitrides, SiC and diamond, and their differences were worse than predicting none (1.04 against 0.54 J/m²). The dipole is unchecked. Where two metals' barriers were calculated to differ by 0.65 eV or more, the measured difference was typically a third of that, so a ranking of metals is the calculation's, and may not hold in real contacts. The 25 electron barriers that were calculated at 0.6 eV or less, with 1.5 eV or more for holes, were 0.5 eV too low on average. About a fifth of the library was added after this comparison: most of its magnets, ordered alloys and semimetals, every crystal of over 24 atoms, and those with Pr, Nd or a noble gas. Eleven electron barriers with those metals, seven of them Cr's, were then 0.77 eV off, or 0.43 without Cr on BN, which was 2.2 eV too low. Three more were stopped unfinished.", "properties": {"electron barrier": {"bar": "missed, with an error in a change of substrate of 0.63 eV, against a bar of 0.40 and 1.31 for predicting no change", "least_change_taken_as_resolved": "0.65 eV"}, "hole barrier": {"bar": "missed, with an error in a change of substrate of 0.80 eV, against a bar of 0.40 and 1.71 for predicting no change", "least_change_taken_as_resolved": "0.8 eV"}}, "failed": {"a barrier's change between two metals on one substrate": "an error of 0.44 eV, against a bar of 0.40 and 0.38 for predicting no change", "work of separation": "an error in a change of 1.04 J/m², against a bar of 0.45 and 0.54 for predicting no change"}}, "known_limit": "Against measurements of liquid metals on crystals with a gap, this method's works of separation did worse than predicting no change. They are those of ideal, clean faces, and can be many times the measured ones, above all on diamond, SiC and nitrides. Our DFT code often warns that a k-mesh, which is shifted off Γ, lacks the crystal's symmetry. For 107 bulk crystals with that warning, the HSE06 gaps were within 0.1 eV of VASP's. Its effect on the slabs is untested.", "warnings": ["Nothing tests how far the two crystals would react in time, or whether this interface could be grown. Other faces, endings or oxygen contents can give very different values."], "caution": "Some of these results are doubtful; see the notes after them.", "substrate": {"formula": "CsF", "space_group": "Fm-3m", "lattice_lengths_A": [5.951, 5.951, 5.951], "face": "(100)", "cells_in_the_ending": 1, "outer_planes_before_relaxing": "CsF, CsF at 3.0 Å", "on_the_relaxed_bare_face": "each element's outermost atom lies at a depth of 0.0 Å for Cs and 0.1 Å for F", "hse06_gap_eV": 7.35, "r2scan_rvv10_gap_without_spin_orbit_coupling_eV": 6.09, "spin_orbit_coupling_included": true, "bare_ionisation_energy_eV": 6.79, "bare_electron_affinity_eV": -0.56}, "film": {"formula": "ZrRu", "space_group": "Pm-3m", "lattice_lengths_A": [3.254, 3.254, 3.254], "face": "(110)", "cells_in_the_ending": 1, "outer_planes_before_relaxing": "ZrRu, ZrRu at 2.3 Å", "on_the_relaxed_bare_face": "each element's outermost atom lies at a depth of 0.0 Å for Zr and 0.2 Å for Ru", "note": "The lattice lengths are the unstrained crystal's, and the bare levels the strained film's.", "bare_work_function_eV": 4.36}, "fit": "6 cells of ZrRu(110) on 5 of CsF(100), with [001] along [01-3], in 88.5 Å² and 130 atoms; the film is strained by +2.2% and −3.6% in the plane and −0.3% along its normal", "values": {"electron_barrier_eV": 0.98, "hole_barrier_eV": 6.37, "work_of_separation_J_per_m2": 0.72, "shortest_distance_across_A": 2.15, "interface_dipole_eV": 3.94}, "standard_errors": {}, "definitions": {"electron_barrier_eV": "The substrate's conduction edge less the Fermi level.", "hole_barrier_eV": "The Fermi level less the substrate's valence edge.", "work_of_separation_J_per_m2": "The energy to part the interface into two relaxed slabs, with the film still strained.", "shortest_distance_across_A": "The shortest distance between an atom of the substrate and one of the film.", "interface_dipole_eV": "How far joining raises the film's levels against the substrate's, from where a common vacuum level puts them."}, "search": ["the learned potential PET-MAD, with D3's dispersion, relaxed 32 placings, and has a work of separation of 0.97 J/m² for this one", "CsF ends, before relaxing and in one cell of its face, in CsF, CsF at 3.0 Å", "ZrRu ends, before relaxing and in one cell of its face, in ZrRu, ZrRu at 2.3 Å"], "other_endings": [], "bonding": "shortest distance across 2.15 Å (Zr–F, the film's atom first); contacts within 1.17 times their covalent radii and 0.7 Å of both atoms' shortest: Zr–F 4.5 per nm² at 2.15–2.16 Å, Ru–Cs 6.8 per nm² at 3.38–4.04 Å, Zr–Cs 2.3 per nm² at 3.50–3.54 Å", "structure": {"cell_A": [[4.208, 8.416, 0.0], [-8.416, 4.208, 0.0], [0.0, 0.0, 44.8]], "symbols": "Cs F Cs F Cs F Cs F Cs F Cs F Cs F Cs F Cs F Cs F Cs F Cs F Cs F Cs F Cs F Cs F Cs F Cs F Cs F Cs F Cs F Cs F Cs F Cs F Cs F Cs F Cs F Cs F Cs F Cs F Cs F Cs F Cs F Cs F Cs F Zr Ru Zr Ru Zr Ru Zr Ru Zr Ru Zr Ru Zr Ru Zr Ru Zr Ru Zr Ru Zr Ru Zr Ru Zr Ru Zr Ru Zr Ru Zr Ru Zr Ru Zr Ru Zr Ru Zr Ru Zr Ru Zr Ru Zr Ru Zr Ru Zr Ru Zr Ru Zr Ru Zr Ru Zr Ru Zr Ru", "substrate_atoms": 70, "positions_from_the_learned_potential_A": [[-4.21, 4.21, 7.13], [-2.11, 6.31, 7.24], [-2.1, 6.32, 10.14], [-4.21, 4.22, 10.07], [-4.21, 4.21, 13.13], [-2.1, 6.31, 13.13], [-2.1, 6.31, 16.1], [-4.21, 4.21, 16.1], [-4.21, 4.21, 19.08], [-2.1, 6.31, 19.08], [-2.12, 6.32, 21.95], [-4.3, 4.28, 22.3], [-4.22, 4.29, 25.28], [-1.94, 7.01, 26.07], [-4.21, 8.42, 7.13], [-2.11, 10.52, 7.24], [-2.1, 10.53, 10.14], [-4.21, 8.42, 10.07], [-4.21, 8.42, 13.13], [-2.1, 10.52, 13.13], [-2.1, 10.52, 16.1], [-4.21, 8.42, 16.1], [-4.21, 8.42, 19.08], [-2.1, 10.52, 19.08], [-2.01, 10.45, 21.99], [-4.2, 8.41, 22.19], [-4.14, 8.46, 25.25], [-1.13, 10.25, 26.04], [-0.0, 0.0, 7.13], [-6.32, 6.31, 7.24], [-6.3, 6.32, 10.14], [-0.0, 0.01, 10.07], [0.0, 0.0, 13.13], [-6.31, 6.31, 13.13], [-6.31, 6.31, 16.1], [0.0, 0.0, 16.1], [0.0, 0.0, 19.08], [-6.31, 6.31, 19.08], [-6.39, 6.37, 22.0], [-4.11, 12.53, 22.23], [-8.3, 4.16, 25.18], [-7.22, 6.56, 26.05], [-0.0, 4.21, 7.13], [2.1, 6.31, 7.24], [2.11, 6.32, 10.14], [-0.0, 4.22, 10.07], [-0.0, 4.21, 13.13], [2.1, 6.31, 13.13], [2.1, 6.31, 16.1], [-0.0, 4.21, 16.1], [-0.0, 4.21, 19.08], [2.1, 6.31, 19.08], [2.13, 6.3, 21.95], [0.0, 4.29, 22.15], [-0.55, 4.4, 25.22], [1.96, 5.56, 26.07], [-0.0, 8.42, 7.13], [-2.11, 2.1, 7.24], [-2.1, 2.11, 10.14], [-0.0, 8.42, 10.07], [-0.0, 8.42, 13.13], [-2.1, 2.1, 13.13], [-2.1, 2.1, 16.1], [-0.0, 8.42, 16.1], [-0.0, 8.42, 19.08], [-2.1, 2.1, 19.08], [-2.11, 2.1, 21.97], [-0.01, 8.32, 22.17], [0.62, 8.18, 25.24], [-1.96, 2.01, 24.71], [-0.69, 10.14, 37.67], [0.71, 7.68, 37.43], [1.41, 9.09, 35.37], [-1.4, 8.73, 35.35], [-0.69, 10.14, 33.03], [0.71, 7.68, 33.03], [1.32, 9.14, 30.7], [-1.42, 8.72, 30.72], [-0.9, 10.2, 28.14], [0.68, 7.72, 28.65], [3.51, 8.04, 37.67], [-3.5, 9.78, 37.43], [-2.8, 11.19, 35.37], [2.81, 6.63, 35.35], [3.51, 8.03, 33.03], [-3.5, 9.78, 33.03], [-2.76, 11.16, 30.75], [2.8, 6.65, 30.74], [3.51, 8.1, 28.62], [-3.51, 9.78, 28.62], [-2.1, 7.34, 37.67], [-0.69, 4.88, 37.43], [0.01, 6.28, 35.37], [-2.8, 5.93, 35.35], [-2.1, 7.33, 33.03], [-0.69, 4.88, 33.03], [0.01, 6.28, 30.71], [-2.79, 5.91, 30.75], [-2.03, 7.21, 28.18], [-0.66, 4.84, 28.64], [2.11, 5.23, 37.67], [-4.9, 6.98, 37.43], [-4.2, 8.38, 35.37], [1.41, 3.82, 35.35], [2.11, 5.23, 33.03], [-4.9, 6.98, 33.03], [-4.2, 8.38, 30.66], [1.43, 3.83, 30.72], [2.04, 5.35, 28.18], [-4.86, 6.98, 28.62], [-3.5, 4.53, 37.67], [-2.09, 2.07, 37.43], [-1.39, 3.47, 35.37], [-4.2, 3.12, 35.35], [-3.5, 4.52, 33.03], [-2.1, 2.07, 33.03], [-1.3, 3.42, 30.7], [-4.21, 3.13, 30.76], [-3.49, 4.47, 28.63], [-2.09, 2.07, 28.58], [0.71, 2.43, 37.67], [-6.3, 4.17, 37.43], [-5.6, 5.58, 35.37], [0.01, 1.02, 35.35], [0.71, 2.42, 33.03], [-6.3, 4.17, 33.03], [-5.64, 5.61, 30.74], [0.01, 1.01, 30.76], [0.92, 2.38, 28.14], [-6.3, 4.18, 28.67]], "relaxed_positions_A": [[-4.21, 4.21, 7.13], [-2.11, 6.31, 7.24], [-2.1, 6.32, 10.14], [-4.21, 4.22, 10.07], [-4.21, 4.21, 13.13], [-2.1, 6.31, 13.13], [-2.1, 6.31, 16.1], [-4.21, 4.21, 16.1], [-4.21, 4.21, 19.08], [-2.1, 6.31, 19.08], [-2.13, 6.31, 22.05], [-4.3, 4.29, 22.08], [-4.2, 4.14, 25.19], [-1.95, 7.01, 26.07], [-4.21, 8.42, 7.13], [-2.11, 10.52, 7.24], [-2.1, 10.53, 10.14], [-4.21, 8.42, 10.07], [-4.21, 8.42, 13.13], [-2.1, 10.52, 13.13], [-2.1, 10.52, 16.1], [-4.21, 8.42, 16.1], [-4.21, 8.42, 19.08], [-2.1, 10.52, 19.08], [-2.0, 10.46, 22.1], [-4.2, 8.42, 22.05], [-4.1, 8.52, 25.26], [-1.13, 10.17, 26.04], [-0.0, 0.0, 7.13], [-6.32, 6.31, 7.24], [-6.3, 6.32, 10.14], [-0.0, 0.01, 10.07], [0.0, 0.0, 13.13], [-6.31, 6.31, 13.13], [-6.31, 6.31, 16.1], [0.0, 0.0, 16.1], [0.0, 0.0, 19.08], [-6.31, 6.31, 19.08], [-6.39, 6.38, 22.13], [-4.09, 12.54, 22.07], [-8.37, 4.26, 25.16], [-7.28, 6.6, 26.05], [-0.0, 4.21, 7.13], [2.1, 6.31, 7.24], [2.11, 6.32, 10.14], [-0.0, 4.22, 10.07], [0.0, 4.21, 13.13], [2.1, 6.31, 13.13], [2.1, 6.31, 16.1], [0.0, 4.21, 16.1], [0.0, 4.21, 19.08], [2.1, 6.31, 19.08], [2.14, 6.31, 22.04], [0.02, 4.3, 21.99], [-0.54, 4.43, 25.24], [1.98, 5.54, 26.07], [-0.0, 8.42, 7.13], [-2.11, 2.1, 7.24], [-2.1, 2.11, 10.14], [-0.0, 8.42, 10.07], [0.0, 8.42, 13.13], [-2.1, 2.1, 13.13], [-2.1, 2.1, 16.1], [0.0, 8.42, 16.1], [0.0, 8.42, 19.08], [-2.1, 2.1, 19.08], [-2.1, 2.1, 21.95], [-0.01, 8.32, 22.0], [0.59, 8.14, 25.25], [-2.07, 2.07, 24.58], [-0.69, 10.14, 37.66], [0.72, 7.68, 37.42], [1.42, 9.08, 35.35], [-1.39, 8.73, 35.34], [-0.69, 10.13, 33.02], [0.71, 7.68, 33.02], [1.35, 9.12, 30.71], [-1.41, 8.72, 30.73], [-0.84, 10.17, 28.18], [0.66, 7.74, 28.61], [3.52, 8.04, 37.66], [-3.49, 9.78, 37.42], [-2.79, 11.19, 35.35], [2.82, 6.62, 35.34], [3.52, 8.03, 33.02], [-3.49, 9.78, 33.02], [-2.76, 11.15, 30.73], [2.8, 6.64, 30.74], [3.53, 8.09, 28.6], [-3.52, 9.78, 28.6], [-2.09, 7.34, 37.66], [-0.69, 4.87, 37.42], [0.01, 6.28, 35.35], [-2.79, 5.92, 35.34], [-2.09, 7.33, 33.02], [-0.69, 4.87, 33.02], [0.01, 6.27, 30.7], [-2.78, 5.91, 30.75], [-2.05, 7.23, 28.21], [-0.65, 4.81, 28.61], [2.12, 5.23, 37.66], [-4.89, 6.98, 37.42], [-4.19, 8.38, 35.35], [1.42, 3.82, 35.34], [2.12, 5.22, 33.02], [-4.9, 6.98, 33.02], [-4.2, 8.38, 30.68], [1.44, 3.83, 30.73], [2.08, 5.31, 28.2], [-4.87, 6.98, 28.6], [-3.49, 4.53, 37.66], [-2.09, 2.07, 37.42], [-1.39, 3.47, 35.35], [-4.2, 3.12, 35.34], [-3.49, 4.52, 33.02], [-2.09, 2.07, 33.02], [-1.33, 3.43, 30.71], [-4.21, 3.11, 30.76], [-3.51, 4.46, 28.6], [-2.1, 2.07, 28.57], [0.71, 2.43, 37.66], [-6.3, 4.17, 37.42], [-5.6, 5.58, 35.35], [0.01, 1.01, 35.34], [0.71, 2.42, 33.02], [-6.3, 4.17, 33.02], [-5.63, 5.6, 30.74], [0.02, 1.02, 30.76], [0.86, 2.38, 28.18], [-6.3, 4.17, 28.62]], "largest_force_eV_per_A": 0.033}, "notes_on_the_results": {"warnings": ["The joined cell has rearranged, moving an atom of F in CsF by 1.4 Å, and another search could end elsewhere."]}, "run_times": ["structure search with the learned potential PET-MAD and D3 (130 atoms): 181 s on 16 vCPUs (Intel Xeon).", "r²SCAN+rVV10 potentials and edges of a bulk crystal in our DFT code (2 atoms): 6 s on 16 vCPUs (AMD EPYC).", "HSE06 band edges of a bulk crystal in our DFT code (2 atoms): 6 s on 16 vCPUs (AMD EPYC).", "r²SCAN+rVV10 relaxation of a slab in our DFT code (130 atoms): 1,897 s on 16 vCPUs (AMD EPYC).", "r²SCAN+rVV10 single point of a slab in our DFT code, 3 runs (60 to 130 atoms): 61 to 296 s each on 16 vCPUs (AMD EPYC).", "r²SCAN+rVV10 relaxation of a slab in our DFT code, 2 runs (60 to 70 atoms): 40 to 129 s each on 16 vCPUs (AMD EPYC)."]}